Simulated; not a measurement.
{"title": "Native point defects in Pd2Si", "crystal": {"formula": "Pd2Si", "structure": "Fe2P type", "space group": "P-62m (189)", "r²SCAN conventional cell's edges in Å, and its angles": [6.471, 6.471, 3.501, 90.0, 90.0, 120.0]}, "method": "Plane-wave PAW DFT in our DFT code, in a periodic cell of 108 sites, at the perfect crystal's lattice at 0 K, with no spin–orbit coupling or zero-point energy. The learned potential PET-MAD proposed the starting structures, and gives none of the values. Structures and vibrations are r²SCAN's, without spin, with 0.25 eV of Gaussian smearing and k-points about 0.22 Å⁻¹ apart. Energies are single points on an interpolated mesh that is three times as fine, extrapolated from 0.15 eV of smearing to none, each with a search for lower electronic and magnetic states at 0.32 Å⁻¹. PBEsol and RPBE take those structures, scaled to their own volumes of the crystal. The smooth cutoff's middle is 390 eV in r²SCAN and 360 eV in the others. Each energy is corrected to zero pressure, by r²SCAN's stress and bulk modulus. The vibrations of 5 higher forms were run separately, in 46 minutes on an H100, and aren't among its listed runs.", "lab_check": "This method missed its lab check. The main method differed from the measured values of 12 energies of vacancies' formation and migration by 12% on average; 5 elements' activation energies of self-diffusion by 3% on average; 5 elements' diffusion coefficients at high temperatures by a factor of 6.9 on average (all too low); 7 tracers' activation energies in compounds by 27% on average (5 too high); and 4 tracers' diffusion coefficients in compounds by a factor of 110 on average (all too low). Those are in Al, Co, Cu, Mo, MoSi2, Ni2Si, Ni3Al, NiAl, TiAl and W, and we found no firm value for Ru, Rh or Ir. Only the compounds' tracers were outside our limits. Compounds were taken as exactly stoichiometric, though a slight excess of one element can move their energies by more than these misses.", "our_tests": "In r²SCAN, in five or six crystals of high symmetry, cells of over twice the size moved 24 single defects' formation energies by 2% on average (0.13 eV at most), and 10 vacancies' barriers by 2% (0.08 eV). One of those cells' 9 searches for an interstitial missed its lowest form, by 0.2 eV. Denser k-points moved such energies by under 1% on average, and prefactors by up to threefold. A second search, on another potential, repeated 20 of 20 defects' barriers, and VASP's single points differed on 13 by under 1% on average (0.04 eV at most). A search can still miss a lower form or route. ", "about": "Defects are dilute and in equilibrium, which a real film may be far from at 400 °C or less. All methods take their entropies from r²SCAN's classical harmonic vibrations, with any under 0.3 THz raised to that, and with an even thermal expansion to first order. Electrons' and spins' entropies are left out. A compound's formation energies are effective ones: the slope of the Arrhenius plot of a defect's number at 300 °C, at a fixed composition, which is about zero for the defect that holds an excess. An excess of either element is held in solution, though a real crystal may shed it as another phase. Lengths are in Å, volumes in Å³, charges in e and moments in μB. Directions have three indices. Bader charges are rough, and are left out where the program found their basins unstable.", "search": "Each unlike site's vacancy or antisite was shaken, and an extra atom was tried in the holes and as dumbbells. DFT relaxed the lowest few of each. A compound's vacancy may fall lower by taking in an atom of the other element, which isn't sought here.", "supercell": [[0.0, -11.2088, 0.0], [9.7071, 5.6044, 0.0], [0.0, 0.0, 14.0048]], "perfect crystal, in r²SCAN": {"Si": {"mean Bader charge": 0.78, "mean Bader volume": 10.82}, "Pd": {"mean Bader charge": -0.39, "mean Bader volume": 15.75}}, "defects": [{"defect": "Pd vacancy", "stoichiometric": {"effective formation energy, eV": {"r²SCAN": 0.9, "PBEsol": 1.13, "RPBE": 0.82}}, "0.2 at.% more Pd": {"effective formation energy, eV": {"r²SCAN": 1.43, "PBEsol": 1.72, "RPBE": 1.31}}, "0.2 at.% more Si": {"effective formation energy, eV": {"r²SCAN": 0.6, "PBEsol": 0.73, "RPBE": 0.55}}, "r²SCAN relaxation volume": -2.7, "in r²SCAN": {"parts": [{"part": "Pd vacancy", "site's multiplicity and symmetry": "3, m2m", "neighbours": {"Si": "1 at 2.56, 4 at 2.70", "Pd": "2 at 2.77, 4 at 2.79"}, "neighbours in the perfect cell": {"Si": "1 at 2.55, 4 at 2.65", "Pd": "2 at 2.82, 4 at 2.85"}, "neighbours' mean Bader charges": {"Si": 0.81, "Pd": -0.55}}]}}, {"defect": "Pd vacancy", "stoichiometric": {"effective formation energy, eV": {"r²SCAN": 0.9, "PBEsol": 1.1, "RPBE": 0.82}}, "0.2 at.% more Pd": {"effective formation energy, eV": {"r²SCAN": 1.43, "PBEsol": 1.69, "RPBE": 1.31}}, "0.2 at.% more Si": {"effective formation energy, eV": {"r²SCAN": 0.59, "PBEsol": 0.71, "RPBE": 0.55}}, "r²SCAN relaxation volume": -6.0, "in r²SCAN": {"parts": [{"part": "Pd vacancy", "site's multiplicity and symmetry": "3, m2m", "neighbours": {"Si": "2 at 2.33, 2 at 2.38", "Pd": "6 at 2.64, 2 at 2.93"}, "neighbours in the perfect cell": {"Si": "2 at 2.41, 2 at 2.45", "Pd": "2 at 2.82, 4 at 2.85, 2 at 2.97"}, "neighbours' mean Bader charges": {"Si": 0.83, "Pd": -0.37}}]}, "structure": {"elements, in order": "Si36Pd71", "positions": [[3.2235, -1.859, -0.0013], [6.4721, -3.7739, 0.0008], [3.2494, -5.6044, 1.7365], [3.2216, -1.8717, 3.447], [6.4854, -3.7391, 3.5345], [3.2527, -5.6043, 5.2467], [3.2372, -1.864, 7.0027], [6.4754, -3.7329, 7.002], [3.2535, -5.6046, 8.7584], [3.222, -1.8723, 10.5588], [6.4857, -3.7389, 10.4698], [3.2488, -5.6046, 12.2687], [-0.0089, -7.48, 0.0012], [3.2229, 1.8582, -0.0007], [-0.095, 0.0002, 1.6812], [0.0165, -7.4618, 3.5212], [3.2218, 1.8714, 3.4465], [0.0217, -0.0002, 5.2395], [0.0033, -7.4728, 7.0024], [3.2371, 1.8634, 7.0023], [0.0218, 0.0, 8.7658], [0.0163, -7.4616, 10.4828], [3.2215, 1.8714, 10.5594], [-0.0959, 0.0001, 12.3235], [6.4719, 3.7732, -0.0003], [-0.0093, -3.7277, 0.0012], [6.4844, 0.0003, 1.7483], [6.4852, 3.7392, 3.5338], [0.0161, -3.7465, 3.5211], [6.4609, -0.0001, 5.2359], [6.4748, 3.7329, 7.0021], [0.0027, -3.7358, 7.0028], [6.4598, 0.0001, 8.7687], [6.4848, 3.7389, 10.4704], [0.016, -3.7467, 10.4827], [6.4857, -0.0004, 12.2566], [0.8065, -1.4884, -0.0004], [4.0818, -4.1112, -0.0001], [5.8863, -5.6057, 1.6065], [1.9569, -3.4018, 1.7442], [5.219, -2.2117, 1.7371], [7.9912, -5.6046, 3.5275], [0.817, -1.4885, 3.4451], [4.1216, -4.1346, 3.4694], [5.781, -5.6052, 5.2668], [1.985, -3.3789, 5.2314], [5.1792, -2.1937, 5.2299], [8.0058, -5.6044, 7.0024], [0.8722, -1.4781, 7.0031], [4.0942, -4.1127, 7.0024], [5.7811, -5.606, 8.738], [1.9856, -3.3795, 8.7739], [5.1784, -2.1935, 8.775], [7.9912, -5.6044, 10.4776], [0.8173, -1.4886, 10.5593], [4.122, -4.1352, 10.536], [5.8876, -5.6048, 12.4002], [1.9561, -3.4026, 12.2603], [5.2212, -2.2127, 12.2679], [4.757, -0.0003, -0.0007], [7.3458, -1.4689, 0.0008], [0.8062, -9.72, 0.0], [2.5217, -0.0001, 1.7277], [8.2632, -3.5515, 1.6427], [1.9551, -7.8056, 1.7447], [4.7535, -0.0005, 3.4705], [7.348, -1.4953, 3.4882], [0.8174, -9.7205, 3.4456], [2.5401, -0.0007, 5.2084], [8.4576, -3.3894, 5.2615], [1.9831, -7.8283, 5.2313], [4.7483, -0.0004, 7.002], [7.3144, -1.482, 7.0026], [0.8722, -9.731, 7.0024], [2.5403, 0.0012, 8.7966], [8.4571, -3.3899, 8.743], [1.9841, -7.8291, 8.7736], [4.7533, -0.0007, 10.5354], [7.348, -1.495, 10.5155], [0.8168, -9.72, 10.5598], [2.5211, 0.0001, 12.2769], [8.2624, -3.5514, 12.3627], [1.9538, -7.8049, 12.2607], [1.5153, -5.6036, 0.0006], [4.0809, -7.0987, -0.0002], [7.3455, 1.469, 0.0], [9.0348, 0.001, 1.7667], [5.2181, 2.211, 1.7372], [8.263, 3.5523, 1.6414], [1.5448, -5.6036, 3.5082], [4.1208, -7.0744, 3.4696], [7.3475, 1.4958, 3.4884], [9.0172, 0.0005, 5.2561], [5.178, 2.1929, 5.2296], [8.4577, 3.3894, 5.2617], [1.532, -5.6039, 7.0028], [4.0932, -7.0969, 7.0021], [7.3137, 1.4824, 7.0024], [9.0171, 0.0008, 8.7483], [5.1768, 2.1924, 8.7753], [8.4562, 3.3901, 8.7437], [1.5448, -5.6039, 10.4961], [4.1207, -7.0746, 10.5361], [7.3476, 1.4951, 10.5161], [9.035, -0.0002, 12.2383], [5.2204, 2.2118, 12.2674], [8.2636, 3.5506, 12.3616]]}}, {"defect": "Si vacancy", "stoichiometric": {"effective formation energy, eV": {"r²SCAN": 1.47, "PBEsol": 1.76, "RPBE": 1.32}}, "0.2 at.% more Pd": {"effective formation energy, eV": {"r²SCAN": 0.41, "PBEsol": 0.58, "RPBE": 0.34}}, "0.2 at.% more Si": {"effective formation energy, eV": {"r²SCAN": 2.09, "PBEsol": 2.56, "RPBE": 1.86}}, "r²SCAN relaxation volume": -1.9, "in r²SCAN": {"parts": [{"part": "Si vacancy", "site's multiplicity and symmetry": "2, -6..", "neighbours": {"Pd": "3 at 2.23, 3 at 2.80, 3 at 2.93"}, "neighbours in the perfect cell": {"Pd": "3 at 2.41, 6 at 2.65"}, "neighbours' mean Bader charges": {"Pd": -0.4}}], "other atoms far off any site, with that distance": [["Si", 1.75]]}, "structure": {"elements, in order": "Si35Pd72", "positions": [[6.4426, -3.7383, 0.0625], [3.2486, -5.5613, 1.7237], [3.2357, -1.8682, 3.2716], [6.469, -3.7283, 3.5248], [3.2489, -5.61, 5.2511], [3.2356, -1.8682, 7.2303], [6.469, -3.7283, 6.9772], [3.2485, -5.5613, 8.7784], [3.2358, -1.8682, 12.2496], [6.4429, -3.7383, 10.4399], [3.2163, -5.5954, 12.2536], [0.0, -7.4726, 0.0517], [3.2517, 1.8441, 0.0623], [0.0308, -0.0329, 1.7237], [0.0, -7.4726, 3.5058], [3.2299, 1.862, 3.5247], [-0.0114, -0.0086, 5.2511], [0.0, -7.4726, 6.9952], [3.2299, 1.862, 6.9772], [0.0308, -0.0328, 8.7784], [0.0, -7.4726, 10.4494], [3.2516, 1.8444, 10.44], [0.0174, 0.0122, 12.2536], [6.4713, 3.7362, -0.0349], [0.0126, -3.7104, 0.0623], [6.4275, -0.0103, 1.7237], [6.4713, 3.7362, 3.4937], [0.0081, -3.7383, 3.5248], [6.4696, 0.0141, 5.2511], [6.4713, 3.7362, 7.0076], [0.0081, -3.7382, 6.9771], [6.4275, -0.0104, 8.7784], [6.4713, 3.7362, 10.5366], [0.0124, -3.7106, 10.44], [6.4733, -0.0213, 12.2536], [7.9866, -5.6199, -0.0123], [1.0447, -1.4508, -0.0536], [3.9697, -3.9741, -0.0537], [5.7507, -5.5025, 1.7078], [1.8154, -3.4676, 1.8076], [5.3309, -2.2983, 1.8076], [7.9834, -5.6475, 3.4744], [0.8928, -1.4513, 3.5051], [4.0461, -4.1056, 3.505], [5.7807, -5.5523, 5.2512], [1.8805, -3.4304, 5.251], [5.2664, -2.2607, 5.251], [7.9834, -5.6476, 7.0279], [0.8929, -1.4512, 6.997], [4.046, -4.1055, 6.9971], [5.7506, -5.502, 8.7945], [1.8151, -3.4677, 8.6946], [5.3312, -2.2986, 8.6946], [7.9868, -5.6201, 10.5144], [1.045, -1.451, 10.556], [3.9697, -3.9738, 10.556], [5.7507, -5.5526, 12.2534], [1.6401, -3.589, 12.2535], [5.5239, -2.3896, 12.2535], [4.6925, -0.1795, -0.0538], [7.3721, -1.4425, 0.0427], [0.7988, -9.7075, 0.0427], [2.5606, 0.1615, 1.8076], [8.3728, -3.4289, 1.7723], [2.0186, -7.8476, 1.7723], [4.7681, -0.0477, 3.5051], [7.3768, -1.4384, 3.5221], [0.7929, -9.7055, 3.5221], [2.5603, 0.0868, 5.251], [8.3425, -3.4499, 5.2511], [2.0522, -7.8635, 5.2511], [4.7681, -0.0478, 6.997], [7.3768, -1.4384, 6.9799], [0.7929, -9.7055, 6.98], [2.5607, 0.1618, 8.6946], [8.3728, -3.4289, 8.7298], [2.0185, -7.8476, 8.7299], [4.6922, -0.1797, 10.5561], [7.3722, -1.4424, 10.4595], [0.7987, -9.7075, 10.4595], [2.543, 0.374, 12.2535], [8.4172, -3.3824, 12.2535], [1.9563, -7.8325, 12.2535], [1.5361, -5.6633, 0.0426], [4.1092, -7.0866, -0.0123], [7.3181, 1.4976, -0.0122], [9.0226, 0.0677, 1.7723], [5.1254, 2.127, 1.7078], [8.5378, 3.3752, 1.7078], [1.5373, -5.6694, 3.5222], [4.1348, -7.0756, 3.4744], [7.2959, 1.5142, 3.4744], [9.0195, 0.1045, 5.2511], [5.1537, 2.1779, 5.2512], [8.4798, 3.3742, 5.2512], [1.5373, -5.6694, 6.9798], [4.1348, -7.0756, 7.028], [7.2958, 1.5143, 7.028], [9.0227, 0.0676, 8.7298], [5.125, 2.1267, 8.7946], [8.5383, 3.3751, 8.7945], [1.5361, -5.6633, 10.4596], [4.1092, -7.0864, 10.5143], [7.318, 1.4975, 10.5143], [9.0406, 0.006, 12.2535], [5.1691, 2.1523, 12.2534], [8.4944, 3.4004, 12.2534]]}}, {"defect": "Si vacancy", "stoichiometric": {"effective formation energy, eV": {"r²SCAN": 1.94, "PBEsol": 1.92, "RPBE": 1.72}}, "0.2 at.% more Pd": {"effective formation energy, eV": {"r²SCAN": 0.88, "PBEsol": 0.74, "RPBE": 0.74}}, "0.2 at.% more Si": {"effective formation energy, eV": {"r²SCAN": 2.56, "PBEsol": 2.72, "RPBE": 2.27}}, "r²SCAN relaxation volume": -8.0, "note": "It has an unstable vibration, of 0.45i THz, and so may not be a minimum, though that counts here as a soft, stable one.", "in r²SCAN": {"parts": [{"part": "Si vacancy", "site's multiplicity and symmetry": "1, -62m", "neighbours": {"Pd": "6 at 2.35, 3 at 2.61"}, "neighbours in the perfect cell": {"Pd": "6 at 2.45, 3 at 2.55"}, "neighbours' mean Bader charges": {"Pd": -0.41}}]}}, {"defect": "Pd on Si's site", "stoichiometric": {"effective formation energy, eV": {"r²SCAN": 1.54, "PBEsol": 1.78, "RPBE": 1.42}}, "0.2 at.% more Pd": {"effective formation energy, eV": {"r²SCAN": -0.06, "PBEsol": 0.01, "RPBE": -0.06}}, "0.2 at.% more Si": {"effective formation energy, eV": {"r²SCAN": 2.46, "PBEsol": 2.98, "RPBE": 2.24}}, "r²SCAN relaxation volume": 11.2, "in r²SCAN": {"parts": [{"part": "Pd on Si's site", "site's multiplicity and symmetry": "2, -6..", "neighbours": {"Si": "2 at 2.53", "Pd": "3 at 2.60, 6 at 2.89"}, "Bader charge": -0.31, "Bader volume": 15.9}], "other atoms far off any site, with that distance": [["Si", 0.97], ["Si", 0.96]]}, "structure": {"elements, in order": "Si35Pd73", "positions": [[6.4798, -3.7286, 0.0008], [3.2452, -5.6642, 1.7737], [3.2358, -1.8684, 2.5374], [6.4649, -3.727, 3.5513], [3.2362, -5.5557, 5.2514], [3.2359, -1.8682, 7.0059], [6.4587, -3.7182, 7.002], [3.236, -5.5561, 8.7532], [3.2354, -1.8678, 11.4758], [6.4641, -3.7273, 10.4538], [3.2448, -5.6629, 12.2313], [-0.0001, -7.4728, 0.0006], [3.2248, 1.8714, 0.0007], [-0.0567, 0.0212, 1.7734], [0.0, -7.4727, 3.59], [3.2309, 1.8576, 3.5515], [0.0422, -0.025, 5.2516], [-0.0002, -7.4727, 7.0026], [3.2261, 1.8484, 7.002], [0.0411, -0.0247, 8.7534], [-0.0004, -7.4726, 10.4144], [3.231, 1.8578, 10.4536], [-0.0556, 0.021, 12.2309], [6.471, 3.7363, -0.0013], [0.0022, -3.7476, 0.0008], [6.5184, 0.0386, 1.7735], [6.4713, 3.7361, 3.6163], [0.0113, -3.7351, 3.5511], [6.4287, -0.0241, 5.2516], [6.4712, 3.736, 7.0012], [0.0218, -3.7346, 7.0021], [6.4292, -0.0236, 8.7533], [6.4711, 3.7363, 10.3895], [0.0109, -3.7351, 10.4538], [6.5171, 0.0373, 12.2311], [7.9481, -5.5844, -0.0006], [0.6739, -1.4437, 0.0007], [4.1484, -4.2984, 0.0009], [5.7968, -5.7263, 1.8168], [1.7083, -3.5799, 1.7623], [5.4816, -2.3352, 1.7623], [7.9912, -5.6016, 3.5697], [0.9624, -1.4643, 3.4386], [4.0226, -4.0389, 3.439], [5.7462, -5.4922, 5.2463], [1.8353, -3.442, 5.2652], [5.2988, -2.2939, 5.2652], [7.9771, -5.643, 7.002], [0.9135, -1.4448, 7.003], [4.03, -4.091, 7.0025], [5.746, -5.4921, 8.7587], [1.834, -3.4431, 8.739], [5.2993, -2.2941, 8.7387], [7.9906, -5.6015, 10.436], [0.9644, -1.4643, 10.5648], [4.0214, -4.0369, 10.565], [5.7958, -5.7242, 12.1878], [1.7067, -3.5798, 12.2431], [5.4824, -2.3362, 12.2435], [4.884, 0.1373, 0.0007], [7.402, -1.4052, 0.0005], [0.7515, -9.7005, 0.0002], [2.5174, 0.3104, 1.7624], [8.3555, -3.4052, 1.783], [2.0068, -7.8748, 1.7829], [4.7221, -0.1013, 3.439], [7.3824, -1.4347, 3.5442], [0.7869, -9.7027, 3.5443], [2.5728, 0.1313, 5.2654], [8.3879, -3.4085, 5.2948], [1.993, -7.8448, 5.2948], [4.7634, -0.0685, 7.0027], [7.3551, -1.4409, 7.0024], [0.8055, -9.723, 7.0023], [2.5724, 0.1328, 8.7391], [8.3872, -3.409, 8.7099], [1.9937, -7.845, 8.71], [4.7213, -0.1025, 10.5652], [7.3818, -1.4351, 10.4601], [0.7867, -9.7024, 10.4603], [2.5175, 0.312, 12.2431], [8.3556, -3.4049, 12.2221], [2.006, -7.8743, 12.2218], [1.5532, -5.7078, 0.0001], [4.0974, -7.1376, -0.0005], [7.3679, 1.5132, -0.0012], [9.0515, 0.0717, 1.7829], [5.2964, 2.2788, 1.8164], [8.3208, 3.4468, 1.8165], [1.5375, -5.6761, 3.5445], [4.091, -7.0924, 3.5694], [7.3321, 1.4846, 3.5698], [9.0326, 0.0438, 5.2948], [5.1191, 2.1183, 5.2465], [8.5492, 3.374, 5.2465], [1.5459, -5.6497, 7.002], [4.1335, -7.0831, 7.0023], [7.3032, 1.517, 7.0023], [9.0325, 0.0445, 8.71], [5.1192, 2.1185, 8.7587], [8.549, 3.3738, 8.7589], [1.5375, -5.6761, 10.4606], [4.0909, -7.0918, 10.4358], [7.3316, 1.4845, 10.436], [9.0514, 0.0697, 12.2218], [5.2938, 2.2772, 12.1878], [8.3226, 3.4471, 12.1874], [3.2351, -1.8679, 0.001]]}}, {"defect": "Pd on Si's site", "stoichiometric": {"effective formation energy, eV": {"r²SCAN": 1.61, "PBEsol": 1.77, "RPBE": 1.49}}, "0.2 at.% more Pd": {"effective formation energy, eV": {"r²SCAN": 0.02, "PBEsol": 0.0, "RPBE": 0.01}}, "0.2 at.% more Si": {"effective formation energy, eV": {"r²SCAN": 2.53, "PBEsol": 2.97, "RPBE": 2.3}}, "r²SCAN relaxation volume": 9.0, "in r²SCAN": {"parts": [{"part": "Pd on Si's site", "site's multiplicity and symmetry": "2, -6..", "neighbours": {"Si": "1 at 2.36", "Pd": "3 at 2.60, 3 at 2.85, 3 at 2.88"}, "Bader charge": -0.35, "Bader volume": 16.2}], "other atoms far off any site, with that distance": [["Si", 1.03]]}}, {"defect": "Pd on Si's site", "stoichiometric": {"effective formation energy, eV": {"r²SCAN": 3.55, "PBEsol": 3.64, "RPBE": 3.26}}, "0.2 at.% more Pd": {"effective formation energy, eV": {"r²SCAN": 1.96, "PBEsol": 1.87, "RPBE": 1.78}}, "0.2 at.% more Si": {"effective formation energy, eV": {"r²SCAN": 4.48, "PBEsol": 4.83, "RPBE": 4.07}}, "r²SCAN relaxation volume": 13.3, "in r²SCAN": {"parts": [{"part": "Pd on Si's site", "site's multiplicity and symmetry": "1, -62m", "neighbours": {"Pd": "2 at 2.55, 3 at 2.62, 2 at 2.74, 1 at 2.84, 1 at 2.86"}, "Bader charge": -0.15, "Bader volume": 15.8}], "other atoms far off any site, with that distance": [["Pd", 1.12]]}}, {"defect": "Si on Pd's site", "stoichiometric": {"effective formation energy, eV": {"r²SCAN": 2.01, "PBEsol": 2.09, "RPBE": 1.79}}, "0.2 at.% more Pd": {"effective formation energy, eV": {"r²SCAN": 3.61, "PBEsol": 3.86, "RPBE": 3.27}}, "0.2 at.% more Si": {"effective formation energy, eV": {"r²SCAN": 1.09, "PBEsol": 0.9, "RPBE": 0.98}}, "r²SCAN relaxation volume": 2.4, "in r²SCAN": {"parts": [{"part": "Si on Pd's site", "site's multiplicity and symmetry": "3, m2m", "neighbours": {"Pd": "4 at 2.61, 2 at 2.65", "Si": "1 at 2.70, 4 at 2.83"}, "Bader charge": 0.48, "Bader volume": 13.1}]}, "structure": {"elements, in order": "Si37Pd71", "positions": [[3.2405, -1.8727, 0.0345], [6.4789, -3.6317, -0.0974], [2.9379, -5.6041, 1.7506], [3.2402, -1.8726, 3.4669], [6.4787, -3.6315, 3.5985], [3.3063, -5.6043, 5.2508], [3.2217, -1.8685, 7.0211], [6.4757, -3.7453, 7.0675], [3.203, -5.6044, 8.7529], [3.2219, -1.8686, 10.4846], [6.4759, -3.7453, 10.4379], [3.3062, -5.6044, 12.2551], [-0.0018, -7.4825, -0.096], [3.2414, 1.8732, 0.0342], [0.0506, 0.0003, 1.7506], [-0.0018, -7.4824, 3.597], [3.2416, 1.8732, 3.4661], [-0.0461, -0.0001, 5.2241], [0.0011, -7.4652, 6.9912], [3.223, 1.8692, 7.0209], [0.0364, 0.0005, 8.7529], [0.0012, -7.4652, 10.5145], [3.2229, 1.869, 10.4848], [-0.0461, -0.0003, 12.2817], [6.4789, 3.6317, -0.0961], [-0.002, -3.7272, -0.0966], [6.5332, -0.0003, 1.7504], [6.4791, 3.6315, 3.5968], [-0.002, -3.7272, 3.5977], [6.4114, 0.0, 5.268], [6.4767, 3.746, 7.0676], [0.001, -3.7446, 6.9923], [6.4853, 0.0, 8.7529], [6.4766, 3.7459, 10.4381], [0.001, -3.7445, 10.514], [6.4116, 0.0001, 12.2379], [5.6381, -5.6012, 1.7504], [7.8182, -5.6043, 0.2468], [0.8466, -1.4682, -0.0209], [4.148, -4.1825, 0.139], [1.834, -3.4352, 1.7505], [5.2972, -2.2211, 1.7503], [7.8179, -5.604, 3.2541], [0.8465, -1.4682, 3.522], [4.1475, -4.182, 3.3621], [5.7995, -5.6019, 5.2547], [2.0872, -3.3544, 5.218], [5.1199, -2.1993, 5.2164], [8.0038, -5.6033, 7.0451], [0.8421, -1.4934, 6.9608], [4.1069, -4.1231, 7.0244], [5.7775, -5.6034, 8.7529], [1.9341, -3.4079, 8.7529], [5.1997, -2.1955, 8.753], [8.0038, -5.6035, 10.4606], [0.8422, -1.4935, 10.5449], [4.1072, -4.1233, 10.4817], [5.7995, -5.6038, 12.251], [2.0879, -3.3542, 12.2881], [5.1204, -2.1997, 12.2898], [4.76, 0.0002, 0.0463], [7.345, -1.4417, -0.042], [0.8484, -9.7413, -0.021], [2.5374, -0.0022, 1.7505], [8.5638, -3.2547, 1.7504], [1.8366, -7.7749, 1.7507], [4.7601, 0.0001, 3.4546], [7.3448, -1.4417, 3.5429], [0.8485, -9.7412, 3.522], [2.5612, -0.0024, 5.2453], [8.3714, -3.4808, 5.2133], [2.0906, -7.8556, 5.2175], [4.7466, 0.0003, 7.0187], [7.3115, -1.502, 6.9804], [0.8438, -9.7159, 6.9601], [2.5163, -0.0009, 8.753], [8.4816, -3.3661, 8.7529], [1.9363, -7.8023, 8.7529], [4.7467, 0.0002, 10.4873], [7.3116, -1.5019, 10.5255], [0.8437, -9.716, 10.5457], [2.5611, -0.0025, 12.2606], [8.3712, -3.4811, 12.2924], [2.0899, -7.8554, 12.2882], [1.5014, -5.605, -0.1167], [4.1489, -7.0254, 0.1396], [7.345, 1.4415, -0.0416], [9.0675, -0.0004, 1.7506], [5.2969, 2.2208, 1.7507], [8.5619, 3.2553, 1.7507], [1.5015, -5.605, 3.6179], [4.1493, -7.0249, 3.3614], [7.3451, 1.4413, 3.5429], [9.0063, -0.0001, 5.3053], [5.1205, 2.2001, 5.2159], [8.3682, 3.4824, 5.2137], [1.539, -5.6052, 6.9604], [4.1085, -7.0846, 7.0241], [7.3117, 1.5017, 6.9805], [9.0156, -0.0004, 8.7528], [5.2, 2.1958, 8.7529], [8.4786, 3.368, 8.7528], [1.539, -5.6051, 10.5454], [4.1082, -7.0849, 10.4815], [7.3117, 1.5017, 10.5251], [9.0063, 0.0001, 12.2006], [5.1208, 2.2001, 12.2897], [8.3688, 3.4819, 12.2919]]}}, {"defect": "Si on Pd's site", "stoichiometric": {"effective formation energy, eV": {"r²SCAN": 2.22, "PBEsol": 2.48, "RPBE": 2.06}}, "0.2 at.% more Pd": {"effective formation energy, eV": {"r²SCAN": 3.81, "PBEsol": 4.25, "RPBE": 3.54}}, "0.2 at.% more Si": {"effective formation energy, eV": {"r²SCAN": 1.29, "PBEsol": 1.28, "RPBE": 1.25}}, "r²SCAN relaxation volume": 3.4, "in r²SCAN": {"parts": [{"part": "Si on Pd's site", "site's multiplicity and symmetry": "3, m2m", "neighbours": {"Pd": "6 at 2.56, 2 at 3.02", "Si": "2 at 2.57, 2 at 2.58"}, "Bader charge": 0.49, "Bader volume": 11.5}]}}, {"defect": "Pd interstitial", "stoichiometric": {"effective formation energy, eV": {"r²SCAN": 0.77, "PBEsol": 0.88, "RPBE": 0.7}}, "0.2 at.% more Pd": {"effective formation energy, eV": {"r²SCAN": 0.24, "PBEsol": 0.29, "RPBE": 0.2}}, "0.2 at.% more Si": {"effective formation energy, eV": {"r²SCAN": 1.08, "PBEsol": 1.28, "RPBE": 0.97}}, "r²SCAN relaxation volume": 18.0, "in r²SCAN": {"parts": [{"part": "Pd interstitial", "neighbours": {"Si": "2 at 2.40", "Pd": "3 at 2.61, 6 at 2.94"}, "Bader charge": -0.41, "Bader volume": 16.1}], "other atoms far off any site, with that distance": [["Pd", 0.66], ["Pd", 0.66], ["Pd", 0.66], ["Si", 0.65], ["Si", 0.65]]}, "structure": {"elements, in order": "Si36Pd73", "positions": [[6.4714, -3.7365, -0.647], [3.3382, -5.6642, 1.7505], [3.1865, -1.8685, 3.6318], [6.4715, -3.7365, 4.1522], [3.1818, -5.5939, 5.2607], [3.2192, -1.8606, 7.0585], [6.4714, -3.736, 7.0622], [3.2448, -5.5821, 8.7526], [3.2192, -1.8606, 10.4472], [6.4716, -3.7362, 10.446], [3.1823, -5.5937, 12.245], [0.0241, -7.4298, -0.1305], [3.2359, 1.8678, -0.0883], [0.0009, 0.1193, 1.7506], [0.024, -7.4294, 3.6311], [3.236, 1.8675, 3.5881], [0.0179, -0.0518, 5.2601], [0.0146, -7.4617, 7.0583], [3.2354, 1.8681, 7.0466], [-0.0239, -0.0024, 8.7526], [0.0146, -7.4614, 10.4478], [3.2356, 1.868, 10.4589], [0.0177, -0.0518, 12.2451], [6.4964, 3.694, -0.1308], [0.0004, -3.7358, 0.1414], [6.3684, -0.0594, 1.7501], [6.4963, 3.6937, 3.6316], [0.0001, -3.736, 3.3597], [6.5074, 0.0418, 5.2606], [6.4725, 3.7183, 7.0594], [-0.0005, -3.7358, 7.0225], [6.4854, -0.0197, 8.753], [6.4726, 3.7183, 10.4464], [-0.0002, -3.736, 10.4831], [6.5076, 0.0417, 12.2451], [3.1866, -1.8686, -0.1317], [7.9787, -5.5274, -0.0211], [0.8468, -1.4715, 0.0615], [4.167, -4.147, -0.0216], [5.8127, -6.2628, 1.7505], [2.0441, -3.4003, 1.7509], [6.4705, -3.7373, 1.7522], [7.9786, -5.5269, 3.5222], [0.8464, -1.4717, 3.4392], [4.1676, -4.147, 3.5229], [5.7656, -5.7497, 5.3031], [1.918, -3.4115, 5.2247], [5.0817, -2.119, 5.303], [7.9922, -5.5976, 6.9822], [0.8276, -1.5029, 7.0276], [4.0993, -4.1226, 6.9827], [5.7825, -5.6111, 8.7526], [1.9947, -3.379, 8.7528], [5.193, -2.2028, 8.7527], [7.9921, -5.598, 10.5226], [0.8276, -1.5027, 10.4777], [4.0994, -4.1227, 10.5224], [5.7659, -5.7487, 12.2024], [1.9183, -3.4113, 12.2806], [5.0821, -2.1198, 12.2027], [4.7673, 0.0677, -0.1105], [7.2687, -1.5357, -0.0217], [0.9106, -9.7663, -0.1104], [2.5754, 0.1579, 1.7504], [8.9872, -3.0435, 1.7504], [2.0834, -7.9123, 1.75], [4.7676, 0.0679, 3.6107], [7.2679, -1.5356, 3.5222], [0.911, -9.7663, 3.611], [2.5481, -0.0959, 5.3061], [8.5672, -3.341, 5.3028], [1.8772, -7.7624, 5.3068], [4.7709, 0.036, 7.0324], [7.3231, -1.4884, 6.9826], [0.8814, -9.7542, 7.0324], [2.5461, -0.0472, 8.7529], [8.4387, -3.3955, 8.7527], [1.9201, -7.785, 8.7528], [4.771, 0.0358, 10.4734], [7.3232, -1.4885, 10.5232], [0.8812, -9.7538, 10.4729], [2.5478, -0.0952, 12.1991], [8.5662, -3.3424, 12.2024], [1.8778, -7.7624, 12.199], [1.5377, -5.6013, 0.0612], [4.0289, -7.1145, -0.1101], [7.3234, 1.4692, 0.0611], [8.9761, -0.0698, 1.7505], [5.0491, 2.1513, 1.75], [8.3947, 3.4701, 1.7503], [1.5375, -5.6013, 3.4399], [4.0284, -7.1149, 3.6108], [7.323, 1.4692, 3.4392], [9.0285, 0.0465, 5.2247], [5.2803, 2.2548, 5.3065], [8.4681, 3.366, 5.2247], [1.5198, -5.5688, 7.0275], [4.054, -7.0951, 7.0329], [7.3589, 1.4686, 7.0283], [9.0189, -0.0382, 8.7529], [5.2385, 2.2284, 8.753], [8.4004, 3.4177, 8.7526], [1.5204, -5.5689, 10.4781], [4.0543, -7.0951, 10.4726], [7.3591, 1.4685, 10.4775], [9.0293, 0.0465, 12.2807], [5.2807, 2.2551, 12.199], [8.4688, 3.3659, 12.2807], [4.6132, -1.9029, 1.7503]]}}, {"defect": "Si interstitial", "stoichiometric": {"effective formation energy, eV": {"r²SCAN": 0.62, "PBEsol": 0.8, "RPBE": 0.54}}, "0.2 at.% more Pd": {"effective formation energy, eV": {"r²SCAN": 1.68, "PBEsol": 1.98, "RPBE": 1.53}}, "0.2 at.% more Si": {"effective formation energy, eV": {"r²SCAN": 0.0, "PBEsol": 0.0, "RPBE": 0.0}}, "r²SCAN relaxation volume": 15.3, "in r²SCAN": {"parts": [{"part": "Si interstitial", "neighbours": {"Pd": "3 at 2.35, 3 at 2.59", "Si": "1 at 2.71, 1 at 2.73"}, "Bader charge": 0.84, "Bader volume": 10.9}], "dumbbell": "Si and Si share Si's site, 2.73 Å apart along about ⟨001⟩.", "other atoms far off any site, with that distance": [["Si", 1.36]]}, "structure": {"elements, in order": "Si37Pd72", "positions": [[3.2018, -1.8552, 0.0581], [6.4715, -3.7364, -2.1276], [3.2108, -5.5959, 1.7463], [3.2032, -1.8603, 3.5023], [6.4716, -3.7364, 3.5083], [3.2104, -5.5952, 5.2558], [3.2015, -1.8556, 6.9441], [6.4714, -3.7363, 6.4367], [3.2286, -5.6192, 8.7606], [3.2011, -1.8502, 10.5027], [6.4716, -3.7364, 9.1441], [3.2289, -5.6197, 12.2469], [0.0285, -7.4495, 0.058], [3.2359, 1.8681, 0.0382], [0.0054, -0.0259, 1.7463], [0.0234, -7.4482, 3.5022], [3.2358, 1.8681, 3.5033], [0.0047, -0.0269, 5.2557], [0.0282, -7.4492, 6.9441], [3.2358, 1.868, 6.9632], [0.0164, 0.0012, 8.7604], [0.033, -7.4516, 10.5029], [3.2357, 1.868, 10.5016], [0.0168, 0.0012, 12.2469], [6.4773, 3.7, 0.0583], [0.0001, -3.7363, -0.0628], [6.4913, 0.0172, 1.7463], [6.481, 3.7039, 3.502], [0.0001, -3.7363, 3.499], [6.4924, 0.0173, 5.2557], [6.4778, 3.7, 6.9442], [0.0002, -3.7364, 7.0659], [6.4623, 0.0132, 8.7606], [6.4733, 3.6971, 10.5026], [0.0001, -3.7363, 10.5055], [6.462, 0.0138, 12.2468], [6.4718, -3.7364, 0.583], [0.8123, -1.5075, -0.0242], [4.1835, -4.1403, -0.0078], [5.7621, -5.7487, 1.7745], [1.9979, -3.3775, 1.7333], [5.0833, -2.1159, 1.7743], [7.9903, -5.5754, 3.5009], [0.8079, -1.5089, 3.5004], [4.1196, -4.1322, 3.5011], [5.7625, -5.7444, 5.2284], [1.9953, -3.3776, 5.2681], [5.0872, -2.1184, 5.2285], [7.9668, -5.5191, 7.0097], [0.8115, -1.5075, 7.027], [4.18, -4.14, 7.0097], [5.7608, -5.935, 8.7282], [2.0771, -3.3717, 8.7796], [4.9226, -2.0215, 8.7282], [7.8886, -5.4077, 10.5039], [0.8144, -1.5019, 10.5039], [4.3156, -4.128, 10.504], [5.7612, -5.9375, 12.2784], [2.0786, -3.3714, 12.2284], [4.9206, -2.0205, 12.2784], [4.7732, 0.0824, 0.0378], [7.2658, -1.5528, -0.0078], [0.9208, -9.7794, 0.0379], [2.5503, -0.1042, 1.7649], [8.5691, -3.3445, 1.7744], [1.8702, -7.7607, 1.7648], [4.7714, 0.0612, 3.5024], [7.3046, -1.5016, 3.501], [0.9033, -9.7672, 3.5023], [2.5495, -0.1054, 5.2381], [8.5648, -3.3466, 5.2283], [1.87, -7.7596, 5.238], [4.7732, 0.0814, 6.9638], [7.2677, -1.5501, 7.0097], [0.9198, -9.7788, 6.9638], [2.569, -0.0804, 8.7409], [8.7308, -3.2524, 8.7282], [1.8813, -7.7887, 8.741], [4.7762, 0.0977, 10.5032], [7.2104, -1.6735, 10.504], [0.9323, -9.7896, 10.5031], [2.5696, -0.0808, 12.2657], [8.7329, -3.2513, 12.2785], [1.8814, -7.7895, 12.2658], [1.5244, -5.5539, -0.0245], [4.0136, -7.1165, 0.038], [7.3709, 1.4568, -0.0242], [9.0193, -0.0415, 1.7334], [5.2866, 2.2605, 1.7649], [8.3978, 3.4185, 1.7334], [1.5254, -5.5494, 3.5005], [4.0327, -7.1074, 3.5021], [7.3743, 1.4537, 3.5003], [9.0203, -0.0393, 5.268], [5.2882, 2.2605, 5.238], [8.3989, 3.4164, 5.268], [1.5246, -5.5535, 7.027], [4.0143, -7.1161, 6.964], [7.3713, 1.4562, 7.0272], [8.9847, -0.1133, 8.7796], [5.257, 2.2649, 8.7409], [8.3529, 3.4844, 8.7795], [1.528, -5.5588, 10.5042], [3.9989, -7.1215, 10.503], [7.365, 1.4561, 10.5038], [8.9839, -0.1139, 12.2285], [5.2566, 2.2655, 12.2657], [8.3523, 3.4854, 12.2285], [7.9655, -5.5161, -0.0076]]}}], "doubts": ["Some of these results are doubtful; see the notes after them."], "notes_on_the_results": {"doubts": ["The crystal distorts easily: one vacancy or antisite can shift half of the bulk cell's atoms by about 0.08 Å or more, so its defects' energies and entropies may depend on the cell more than most crystals' do.", "The perfect crystal is close to unstable: its cell's softest vibration, of 0.4 THz, goes to 0.8i THz when its lengths grow by 1%. So its harmonic entropies and prefactors, and the numbers of defects and rates that rest on them, may be off tenfold or more.", "The Si interstitial disturbs atoms half a cell apart, and so feels its own image. A larger cell could change its energy by more than in our tests."]}, "run_times": ["r²SCAN relaxation of the crystal, and its stresses in each functional, in our DFT code (9 atoms): 95 s on 16 vCPUs (AMD EPYC).", "r²SCAN relaxation in our DFT code (108 atoms): 14 s on 16 vCPUs (AMD EPYC).", "r²SCAN single point, with a search for lower electronic states, in our DFT code, 11 runs (107 to 109 atoms): 22 to 31 s each on one H200.", "PBEsol single point, with a search for lower electronic states, in our DFT code, 12 runs (107 to 109 atoms): 16 to 25 s each on one H200.", "RPBE single point, with a search for lower electronic states, in our DFT code, 12 runs (107 to 109 atoms): 15 to 22 s each on one H200.", "r²SCAN vibrations in our DFT code, 7 runs (107 to 109 atoms): 31 to 396 s each on one H200.", "search for forms on a learned potential, 6 runs (107 to 109 atoms): 37 to 249 s each on 16 vCPUs (AMD EPYC, Intel Xeon).", "r²SCAN single points on proposed structures in our DFT code, 6 runs (107 to 109 atoms): 8 to 14 s each on one H200.", "r²SCAN relaxation in our DFT code, 12 runs (107 to 109 atoms): 9 to 18 s each on one H200.", "r²SCAN vibrations, for some of the atoms, in our DFT code, 3 runs (107 atoms): 125 to 186 s each on one H100.", "r²SCAN single point, with a search for lower electronic states, in our DFT code (107 atoms): 23 s on one H100."]}